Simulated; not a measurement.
{"film": "amorphous In–Ga oxide (In:Ga = 1:2)", "defect": "one H in an oxygen vacancy", "series": "Single H atoms in oxygen vacancies in amorphous In–Ga oxide (In:Ga = 1:2), from site to site", "method": "Plane-wave PAW DFT in our DFT code, at the one k-point (¼, ¼, ¼) and at the film's own fixed lattice. r²SCAN found the structures, with the middle of a smooth cutoff at 330 eV in the searches and then at 540 eV. HSE06, DD-PBE0 and HISS are single points at those structures, at 510 eV. DD-PBE0 has 1/ε∞ = 0.284 of exact exchange, by the film's calculated ε∞, and HISS is a double range-separated hybrid. An even number of electrons was relaxed without spin, and then tested for a lower magnetic state in r²SCAN, but in the hybrids only at saddles with a narrow gap. \"HSE06, relaxed\" is no single point, but has each structure converged again in HSE06. At each charge DFT relaxed starting structures about the site, and for a full shell that stayed there a learned potential proposed more. The lowest form at the site was taken, which needn't be the lowest in the cell. Where hops were searched, it then settled, step by step, into any lower minimum that it reaches with its electrons kept, either over less than 0.2 eV or, if that minimum is no hop away, by a way no higher than its lowest hop. Values are for the settled form unless they say otherwise. Only forms with the H on metal were searched, and a hydroxyl beside trapped electrons may lie lower. Further electrons count as the defect's if a metal within 4.2 Å of the H has a good share of them, so their trap may be a new bond beside it. Some starts at −1 moved metals or an O by 1 to 3 Å to make room for one, and how fast such a form arises is unknown. The learned potential followed up only the first round of those starts, and only where that gave a new or lower form. A hop moves an O or H by over 1.5 Å to another site, or changes what an H is bonded to. It keeps any trapped electrons at every minimum and saddle on its way, and in r²SCAN has a barrier back of at least 0.15 eV. Its barrier is r²SCAN's highest saddle over the start, with no zero-point energy or correction for images. Where it has several, those within 0.1 eV of that one were tested too, and some lower ones, as where its prefactor is large. Its rate adds the waiting time over any of them that lengthens the wait by a quarter or more in some method. An untested one may still be the slowest. A rate is along that one way, and counts no time in any minimum but the start. A hop's end may fall further. A single hop may be undone, so these aren't the activation energies of diffusion. Climbing-image nudged elastic bands (NEBs) ran towards the likeliest neighbouring minima. A saddle was sought at each hump, and any that converged was relaxed down both sides, until saddles, or NEBs with no hump, joined the two ends, or a few rounds had run. The lowest hops found are given, with each sort of end in turn. Rates are from harmonic transition-state theory with quantum modes and no thermal expansion, times Skodje and Truhlar's tunnelling factor for a parabolic barrier. A prefactor is one saddle's rate divided by exp(−barrier/kT), so it includes the zero-point energy, which the barrier leaves out. Every method's rate has r²SCAN's prefactor, in which any other mode within 15 cm⁻¹ of zero counts as 15. The modes are the whole cell's, at the lower cutoff. Structures and charges are r²SCAN's. In, Ga and Zn count as bonded to O within 2.65, 2.35 and 2.5 Å, and to H within 2.45, 2.2 and 2.25. A bond to O is broken or made if it passes that by 0.15 Å on both sides. Coordinates are in Å from the O, the vacant site, the H or the middle of two H.", "film's_making": "The film is modelled by 8 cubic, periodic and stoichiometric cells of 180 atoms, with no surface and no hydrogen of their own. A learned potential cooled each from a melt, at 10 K/ps from 1,900 to 700 K, at no pressure. r²SCAN relaxed the cells to zero pressure, though a cube keeps a shear stress of about 1 GPa, and aged them: it put a vacancy (neutral, and +2) or a proton at each O, or a hydride beside each metal atom, relaxed, undid that and relaxed again, and kept any form that was over 0.04 eV lower with no O–O or metal–metal bond. A wider search can still find lower ones. A sputtered or ALD film isn't made so, and its structure may differ.", "known_errors": "At 34 sites r²SCAN's search was repeated with twice the effort and another seed. Of their 50 lowest barriers, 37 stayed within 0.05 eV. The rest moved by a median of 24%, and three several-fold, mostly as the defect began in another form. At the full cutoff and with opposite finite differences, 12 hops' r²SCAN prefactors moved by 0.08 of a decade (root mean square; 20%), but the harmonic approximation itself wasn't tested. Converged again in cells eight times as large, in r²SCAN at the lower cutoff, 61 barriers moved by 0.10 eV (root mean square; 12% of their mean), and most where the defect rearranges the film widely. Nine more had saddles whose filled level lay over r²SCAN's conduction edge or within 0.3 eV of it, and at least four of those ionised. Even with their electrons kept at the defect, the nine fell by 25% on average (17% in HSE06 at those structures), and two by over 75%. At the same structures, 31 r²SCAN barriers differed in VASP by 0.05 eV (root mean square; 6%). Against the RPA at the same structures, 36 barriers of defects with H were on average 12% lower in r²SCAN, and 7 to 8% in HSE06 and DD-PBE0, while HISS's scattered by 12%. For 24 of bare vacancies, the root mean square difference was 5% in HSE06 and DD-PBE0, 10% in r²SCAN and 14% in HISS.", "lab_check": "We found no measured barrier or rate that is known to be this defect's, so these values are unchecked. Models of films' anneals and transistors' drift that were built on like calculations have missed their tests against measurements.", "cell": {"atoms": "In24 Ga48 O108", "side_Å": 12.97, "film's_density_g/cm³": 5.82}, "site": "cell 3, site 164 (InGa2), an O that was chosen at random, apart from its cell's others", "charges": [{"charge": "+1", "start": {"vacant_O_site_in_the_perfect_film": {"its_metals_(and_how_many_O_each_has)": "Ga at 1.94 Å (5 O), Ga at 1.97 Å (5 O), In at 2.19 Å (6 O)", "Bader_charge_e": -1.31, "electron's_potential_energy_over_the_mean_at_O_eV": 0.69}, "hydrogen_is": "H on metal", "hydrogen": [{"nearest_O_Å": 2.518, "its_metals": "Ga at 1.72 Å (4 O), In at 2.01 Å (5 O)", "Bader_charge_e": -0.5}]}, "search": "36 relaxations at neighbouring places, 14 NEBs and 17 saddles", "ionising": "It can give electrons to the conduction band, as it becomes a hydroxyl. In r²SCAN the lowest such way found has its top 1.62 eV over the start. That is only an upper bound, and has no rate, since the band lies well over its true edge at this k-point.", "hops": [{"hop": "H moves among the metals", "saddles_on_the_way": 3, "at_the_highest": "a rearrangement on the way", "H_moves_Å": [2.06], "film's_change": {"furthest_move": "Ga by 1.09 Å", "move_over_0.5_Å": "1 Ga, 1 In and 2 O", "bonds_broken": "1 In–O and 2 Ga–O", "bonds_made": "3 In–O and 3 Ga–O"}, "saddle": {"its_unstable_mode_moves_most": "H", "hydrogen": [{"nearest_O_Å": 2.37, "its_metals": "Ga at 1.70 Å (3 O)", "Bader_charge_e": -0.48}], "atoms_within_3.5_Å_of_the_moving_H_xyz": "H 0.00 0.00 0.00; Ga -1.60 0.36 0.44; Ga 0.52 2.13 -0.27; O -1.32 1.86 -0.65; O -1.12 0.35 2.23; Ga -0.39 -1.47 2.16; O 0.37 -2.43 -1.25; O -1.69 -2.02 0.81; O 1.96 1.83 0.93; O 1.43 -0.91 2.50; In 2.24 -1.58 -1.50; Ga 2.59 0.42 1.87; O 1.21 2.34 -1.97; O -2.01 -0.84 -2.50; O 1.25 -0.58 -3.09; O -3.39 0.04 0.13", "imaginary_wavenumber_cm⁻¹": 110}, "end": {"hydrogen_is": "H on metal", "hydrogen": [{"nearest_O_Å": 2.5, "its_metals": "Ga at 1.58 Å (3 O)", "Bader_charge_e": -0.41}]}, "end_over_the_start_eV": {"r²SCAN": 0.96, "HSE06": 0.98, "DD-PBE0": 1.0, "HISS": 1.06, "HSE06, relaxed": 0.97}, "barrier_eV": {"r²SCAN": 1.16, "HSE06": 1.25, "DD-PBE0": 1.29, "HISS": 1.47, "HSE06, relaxed": 1.24}, "barrier's_range_across_methods": {"eV": 0.3, "percent_of_their_mean": 24}, "repeats": [{"method": "Exact exchange with RPA correlation in our DFT code, on r²SCAN's orbitals, with a screening cutoff of 200 eV and at the same k-point and structures. The program warns of so coarse a mesh, but in one InGaZnO₄ cell a 2×2×2 one moved a level and two barriers by under 0.01 eV (about 1% of a barrier).", "barrier_eV": 1.24}], "zero-point_change_eV": -0.09, "rates": {"100 °C": {"prefactor_THz": 800.0, "log10_of_the_rate_per_second": {"r²SCAN": -0.8, "HSE06": -1.9, "DD-PBE0": -2.5, "HISS": -4.9, "HSE06, relaxed": -1.8}, "range_in_decades": 4.1, "H's_rate_over_D's": 1.2}, "250 °C": {"prefactor_THz": 570.0, "log10_of_the_rate_per_second": {"r²SCAN": 3.6, "HSE06": 2.8, "DD-PBE0": 2.4, "HISS": 0.6, "HSE06, relaxed": 2.8}, "range_in_decades": 2.9, "H's_rate_over_D's": 1.1}, "400 °C": {"prefactor_THz": 490.0, "log10_of_the_rate_per_second": {"r²SCAN": 6.0, "HSE06": 5.4, "DD-PBE0": 5.1, "HISS": 3.7, "HSE06, relaxed": 5.4}, "range_in_decades": 2.3, "H's_rate_over_D's": 1.1}}}, {"hop": "from H on metal to a hydroxyl", "saddles_on_the_way": 1, "H_moves_Å": [2.59], "film's_change": {"furthest_move": "In by 0.45 Å"}, "saddle": {"its_unstable_mode_moves_most": "H", "hydrogen": [{"nearest_O_Å": 1.212, "next_O_Å": 2.58, "between_those_O_Å": 2.78, "nearest_O's_metals": "Ga at 1.95 Å (5 O), In at 2.12 Å (5 O), In at 2.17 Å (6 O)", "Bader_charge_e": 0.23}], "atoms_within_3.5_Å_of_the_moving_H_xyz": "H 0.00 0.00 0.00; O 0.69 -0.46 -0.89; Ga -0.77 0.32 1.63; Ga 2.20 -1.15 0.12; In -0.78 -1.85 -1.52; O 1.15 -1.71 1.56; O -1.72 1.99 1.35; In 1.50 0.85 -2.41; O 1.31 2.50 -1.30; O 2.04 2.19 1.42; O 0.38 0.43 3.27; O -1.68 -1.11 2.67; O -1.79 2.13 -1.89; Ga -2.61 2.20 -0.27", "imaginary_wavenumber_cm⁻¹": 1010}, "end": {"hydrogen_is": "a hydroxyl", "hydrogen": [{"nearest_O_Å": 0.98, "next_O_Å": 2.15, "between_those_O_Å": 2.69, "nearest_O's_metals": "Ga at 1.94 Å (5 O), In at 2.16 Å (6 O), In at 2.35 Å (5 O)", "Bader_charge_e": 0.61}], "trapped_electrons": {"of_the_highest_filled_level": "In with 5 O has 22% (and gains 0.61 e), Ga with 4 O has 17% (and gains 0.48 e)", "closest_of_those_metals": "In–Ga at 2.82 Å, against 3.37 in the perfect film"}}, "end_over_the_start_eV": {"r²SCAN": 0.9, "HSE06": 0.85, "DD-PBE0": 0.91, "HISS": 1.09, "HSE06, relaxed": 0.71}, "barrier_eV": {"r²SCAN": 1.23, "HSE06": 1.34, "DD-PBE0": 1.4, "HISS": 1.61, "HSE06, relaxed": 1.33}, "barrier's_range_across_methods": {"eV": 0.38, "percent_of_their_mean": 27}, "zero-point_change_eV": -0.09, "rates": {"100 °C": {"prefactor_THz": 270.0, "log10_of_the_rate_per_second": {"r²SCAN": -2.2, "HSE06": -3.7, "DD-PBE0": -4.5, "HISS": -7.3, "HSE06, relaxed": -3.5}, "range_in_decades": 5.1, "H's_rate_over_D's": 1.9}, "250 °C": {"prefactor_THz": 170.0, "log10_of_the_rate_per_second": {"r²SCAN": 2.4, "HSE06": 1.3, "DD-PBE0": 0.7, "HISS": -1.3, "HSE06, relaxed": 1.4}, "range_in_decades": 3.6, "H's_rate_over_D's": 1.6}, "400 °C": {"prefactor_THz": 140.0, "log10_of_the_rate_per_second": {"r²SCAN": 4.9, "HSE06": 4.1, "DD-PBE0": 3.6, "HISS": 2.1, "HSE06, relaxed": 4.2}, "range_in_decades": 2.8, "H's_rate_over_D's": 1.5}}}, {"hop": "H moves among the metals", "saddles_on_the_way": 2, "H_moves_Å": [4.41], "film's_change": {"furthest_move": "Ga by 0.68 Å", "move_over_0.5_Å": "1 Ga", "bonds_broken": "2 Ga–O"}, "saddle": {"its_unstable_mode_moves_most": "H", "hydrogen": [{"nearest_O_Å": 2.357, "its_metals": "Ga at 1.64 Å (4 O)", "Bader_charge_e": -0.44}], "atoms_within_3.5_Å_of_the_moving_H_xyz": "H 0.00 0.00 0.00; Ga 1.02 0.49 -1.18; O -1.35 1.23 1.49; Ga 0.48 1.72 1.60; O 1.23 2.06 -0.04; O 1.55 -1.30 -1.42; O -2.06 -1.35 -0.64; In -0.38 -2.58 -1.16; O 0.32 -2.74 0.79; O 0.13 0.80 -2.86; Ga -2.44 1.93 0.13; In 2.27 -2.15 0.37; O -1.41 2.82 -1.15", "imaginary_wavenumber_cm⁻¹": 223}, "end": {"hydrogen_is": "H on metal", "hydrogen": [{"nearest_O_Å": 2.428, "its_metals": "Ga at 1.72 Å (3 O), Ga at 1.83 Å (4 O)", "Bader_charge_e": -0.48}]}, "end_over_the_start_eV": {"r²SCAN": 0.86, "HSE06": 0.9, "DD-PBE0": 0.93, "HISS": 1.02, "HSE06, relaxed": 0.89}, "barrier_eV": {"r²SCAN": 1.41, "HSE06": 1.47, "DD-PBE0": 1.5, "HISS": 1.64, "HSE06, relaxed": 1.46}, "barrier's_range_across_methods": {"eV": 0.23, "percent_of_their_mean": 16}, "zero-point_change_eV": -0.06, "rates": {"100 °C": {"prefactor_THz": 130.0, "log10_of_the_rate_per_second": {"r²SCAN": -4.9, "HSE06": -5.7, "DD-PBE0": -6.2, "HISS": -8.0, "HSE06, relaxed": -5.6}, "range_in_decades": 3.1, "H's_rate_over_D's": 1.2}, "250 °C": {"prefactor_THz": 110.0, "log10_of_the_rate_per_second": {"r²SCAN": 0.5, "HSE06": -0.1, "DD-PBE0": -0.4, "HISS": -1.8, "HSE06, relaxed": 0.0}, "range_in_decades": 2.2, "H's_rate_over_D's": 1.2}, "400 °C": {"prefactor_THz": 100.0, "log10_of_the_rate_per_second": {"r²SCAN": 3.5, "HSE06": 3.0, "DD-PBE0": 2.8, "HISS": 1.7, "HSE06, relaxed": 3.1}, "range_in_decades": 1.7, "H's_rate_over_D's": 1.2}}}]}], "note_on_the_runs": "A run of rough relaxations has up to four, with the time of all and the steps of the longest.", "run_times": ["rough r²SCAN relaxations of a search, in our DFT code, 9 runs (180 atoms): 241 to 592 s each on 8 vCPUs (AMD EPYC).", "rough r²SCAN bands, with their saddles and descents, in our DFT code, 14 runs (180 atoms): 229 to 1,455 s each on 8 vCPUs (AMD EPYC).", "r²SCAN saddle search and single point, in our DFT code, 4 runs (180 atoms): 198 to 396 s each on 8 vCPUs (AMD EPYC).", "single points in HSE06, DD-PBE0, HISS, with the search for lower states, in our DFT code, 6 runs (180 atoms): 36 to 99 s each on one H200.", "HSE06 saddle search and single point, in our DFT code, 3 runs (180 atoms): 25 to 28 s each on one H200.", "r²SCAN relaxation and single point, in our DFT code, 3 runs (180 atoms): 153 to 215 s each on 8 vCPUs (AMD EPYC).", "HSE06 relaxation and single point, in our DFT code, 3 runs (180 atoms): 20 to 25 s each on one H200.", "the whole cell's rough r²SCAN force constants, by finite differences, in our DFT code, 4 runs (180 atoms): 181 to 198 s each on one H200.", "single point with r²SCAN, then the RPA, in our DFT code, 2 runs (180 atoms): 97 to 101 s each on one H100."]}